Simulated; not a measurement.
{"formula": "KDySiS4", "space_group": "P2_1", "property": "orbital make-up of the electronic states", "method": {"name": "r²SCAN, with Löwdin's projections of the states", "program": "our DFT code", "known_error": "In our tests on 61 crystals, our DFT code and VASP agreed within 0.05 eV on a centre and 1 point on a share nine times in ten, but another choice of orbitals often changes a share by 10 to 60% of itself, and typically moves a centre by 0.1 eV, or by 0.3 for an early metal's d and 0.7 for a metal's p."}, "notes": ["Our DFT code projects the states on free atoms' orbitals, made orthogonal by Löwdin's method, and our own script averages over energy, so counts and shares are approximate.", "A shell's centre is the mean energy of the middle 80% of its filled states, over all its element's atoms, and its marks are the means around their 10% and 90% points. Its count includes its share of the bonds, so a formally empty shell has one too.", "Energies are from the valence-band top, and states are counted down to −17 eV. A shell may have gaps between its marks, so its centre is a mean and needn't be a level. Weight in a distant band can pull a mark far out, and the centre too.", "The shares of the highest filled and the lowest empty state are means over any states that are degenerate with them. Those within 0.3 eV can differ, since a flatter band nearby can outweigh that state.", "The rest of the states lies in shells that aren't named, such as most elements' outer s, or in no orbital, as between the atoms. Most metals' empty p shells aren't projected on, so their neighbours' counts and shares take in part of that weight.", "The d shell of Dy is wide enough to take in part of the neighbours' states, so its weight in the filled states can be too high.", "The remaining notes are on the crystal's structure and ground state.", "Dy is calculated as trivalent, with its 4f electrons held in the core, so their moment and levels are left out. Its PAW file is pslibrary's, regenerated with an added f projector that was set by agreement with VASP.", "The gap in r²SCAN is usually too narrow, but the 4f levels that are left out, above all Pr's and Tb's, can really lie inside a wide gap, and make the real one narrower still."], "values": {"filled_shells": {"K 3p": {"electrons_per_atom": 6.0, "centre_eV": -12.8, "lower_mark_eV": -12.9, "upper_mark_eV": -12.6}, "Dy 5d": {"electrons_per_atom": 1.7, "centre_eV": null, "lower_mark_eV": null, "upper_mark_eV": -0.7}, "Si 3p": {"electrons_per_atom": 2.2, "centre_eV": null, "lower_mark_eV": null, "upper_mark_eV": -2.8}, "S 3p": {"electrons_per_atom": 4.8, "centre_eV": -1.81, "lower_mark_eV": -4.3, "upper_mark_eV": -0.4}}, "shares_within_0.3_eV_of_the_valence_band_top_percent": {"S 3p": 95, "Dy 5d": 3, "the rest": 2}, "shares_within_0.3_eV_of_the_conduction_band_bottom_percent": {"Dy 5d": 65, "S 3p": 11, "Si 3p": 3, "the rest": 21}, "shares_of_the_highest_filled_state_percent": {"S 3p": 97, "Dy 5d": 2, "the rest": 2}, "shares_of_the_lowest_empty_state_percent": {"Dy 5d": 66, "S 3p": 12, "Si 3p": 3, "the rest": 20}}, "structure": {"cell": {"a": 6.395, "b": 6.61, "c": 8.591, "beta": 107.43}, "sites": [["K", "2a", 0.2316, 0, 0.4351], ["Dy", "2a", 0.2708, 0.0213, 0.9501], ["Si", "2a", 0.2781, 0.4843, 0.1747], ["S", "2a", 0.079, 0.4297, 0.9322], ["S", "2a", 0.0808, 0.4852, 0.3305], ["S", "2a", 0.4755, 0.7492, 0.2013], ["S", "2a", 0.4807, 0.7524, 0.7789]], "relaxed_in": "r²SCAN", "starting_structure": "a guess, made by putting other elements into another crystal's structure, and relaxing or resizing it with learned potentials"}, "ground_state": {"method": "r²SCAN", "program": "our DFT code", "energy_above_hull_meV_per_atom": 0, "magnetic_order_without_4f_moments": "none"}, "notes_on_the_results": {"notes": ["Part of Dy 5d lies far down, among the s bands, which pull its lower mark down to −11.8 eV, and can pull its centre too, which comes out at −3.15 eV, so neither is given as a value.", "Part of Si 3p lies far down, among the s bands, which pull its lower mark down to −12.0 eV, and can pull its centre too, which comes out at −6.48 eV, so neither is given as a value.", "The highest energy at which K 3p holds most of the states is −12.70 eV, and the next band begins 0.55 eV above that."]}, "run_times": {"this_property": ["Our DFT code, r²SCAN single point with density of states (14 atoms, 48 k-points, 567-point k-mesh for the density of states): 70 s on 16 vCPUs (Intel Xeon)."]}}